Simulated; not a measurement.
{"formula": "Lu3Y5O12", "space_group": "P1", "property": "infrared spectrum", "method": {"name": "r²SCAN, from the harmonic vibrations at Γ and the Born charges", "program": "dft", "known_error": "In our tests of r²SCAN on 200 measured infrared and Raman lines of 41 crystals, half of the frequencies were within 1.6% and nine in ten within 7%, soft ones worst, but no intensity was compared with a measurement."}, "notes": ["By symmetry, the optical modes are 117A, seen in both Raman and infrared spectra.", "Only a few kinds of bond are examined in naming a mode's motion, so it may also stretch others.", "The lines are at their harmonic, transverse frequencies. Stability away from Γ wasn't calculated. Intensities are areas, averaged over directions and for a mole of the formula as it's written. A relative one has the largest as 100. Only the main shares of the kinetic energy are given.", "The remaining notes are on the crystal's structure and ground state.", "The gap in r²SCAN is typically 20 to 30% too narrow, by our tests."], "caution": "Some of these results are doubtful; see the notes after them.", "structure": {"cell": {"a": 9.106, "b": 9.097, "c": 9.114, "alpha": 109.45, "beta": 109.54, "gamma": 109.42}, "sites": [["Lu", "1a", 0, 0, 0], ["Lu", "1a", 0.0335, 0.8156, 0.2806], ["Lu", "1a", 0.2481, 0.7827, 0.9656], ["Lu", "1a", 0.314, 0.2822, 0.5297], ["Lu", "1a", 0.533, 0.7504, 0.7176], ["Lu", "1a", 0.8152, 0.2813, 0.0314], ["Y", "1a", 0.0323, 0.315, 0.782], ["Y", "1a", 0.0653, 0.564, 0.4988], ["Y", "1a", 0.2815, 0.5325, 0.2494], ["Y", "1a", 0.2835, 0.0317, 0.7475], ["Y", "1a", 0.5009, 0.5013, 0.9977], ["Y", "1a", 0.5302, 0.2482, 0.2148], ["Y", "1a", 0.5627, 0.0638, 0.4984], ["Y", "1a", 0.7519, 0.7831, 0.4685], ["Y", "1a", 0.7823, 0.5343, 0.7528], ["Y", "1a", 0.7819, 0.0306, 0.2456], ["O", "1a", 0.0103, 0.5241, 0.7083], ["O", "1a", 0.0131, 0.7931, 0.5188], ["O", "1a", 0.026, 0.7645, 0.0243], ["O", "1a", 0.0384, 0.5629, 0.2333], ["O", "1a", 0.0533, 0.2588, 0.0108], ["O", "1a", 0.0565, 0.0769, 0.2795], ["O", "1a", 0.2403, 0.2614, 0.7339], ["O", "1a", 0.2458, 0.0407, 0.9849], ["O", "1a", 0.2727, 0.4885, 0.4783], ["O", "1a", 0.2932, 0.5785, 0.0209], ["O", "1a", 0.3095, 0.0199, 0.5048], ["O", "1a", 0.3288, 0.8035, 0.7645], ["O", "1a", 0.5073, 0.9856, 0.2133], ["O", "1a", 0.5105, 0.8033, 0.4935], ["O", "1a", 0.5218, 0.5017, 0.2592], ["O", "1a", 0.5402, 0.3045, 0.4786], ["O", "1a", 0.5511, 0.5452, 0.7886], ["O", "1a", 0.5562, 0.2713, 0.9763], ["O", "1a", 0.7394, 0.0008, 0.9742], ["O", "1a", 0.7563, 0.7614, 0.2058], ["O", "1a", 0.7706, 0.2926, 0.7839], ["O", "1a", 0.7958, 0.7757, 0.7222], ["O", "1a", 0.8136, 0.3018, 0.2888], ["O", "1a", 0.8238, 0.0638, 0.518]], "relaxed_in": "r²SCAN", "starting_structure": "a guess, made by putting other elements into another crystal's structure, and relaxing or resizing it with learned potentials"}, "values": {"infrared_active_lines": 117, "strongest_line_cm-1": 287, "its_intensity_km_per_mol": 2001, "total_intensity_km_per_mol": 16026, "highest_polar_longitudinal_frequency_cm-1": 622, "lines": [{"frequency_cm-1": 100, "symmetry": "A", "relative_intensity": 0, "raman_active": true, "kinetic_energy": "Lu 74%, Y 21%"}, {"frequency_cm-1": 101, "symmetry": "A", "relative_intensity": 0, "raman_active": true, "kinetic_energy": "Y 52%, Lu 42%"}, {"frequency_cm-1": 103, "symmetry": "A", "relative_intensity": 0, "raman_active": true, "kinetic_energy": "Lu 75%, Y 19%"}, {"frequency_cm-1": 105, "symmetry": "A", "relative_intensity": 0, "raman_active": true, "kinetic_energy": "Lu 72%, Y 23%"}, {"frequency_cm-1": 105, "symmetry": "A", "relative_intensity": 0, "raman_active": true, "kinetic_energy": "Lu 74%, Y 21%"}, {"frequency_cm-1": 106, "symmetry": "A", "relative_intensity": 0, "raman_active": true, "kinetic_energy": "Lu 76%, Y 19%"}, {"frequency_cm-1": 108, "symmetry": "A", "relative_intensity": 0, "raman_active": true, "kinetic_energy": "Lu 70%, Y 24%"}, {"frequency_cm-1": 109, "symmetry": "A", "relative_intensity": 0, "raman_active": true, "kinetic_energy": "Lu 71%, Y 24%"}, {"frequency_cm-1": 112, "symmetry": "A", "relative_intensity": 0, "raman_active": true, "kinetic_energy": "Lu 57%, Y 37%"}, {"frequency_cm-1": 114, "symmetry": "A", "relative_intensity": 0, "raman_active": true, "kinetic_energy": "Lu 66%, Y 29%"}, {"frequency_cm-1": 114, "symmetry": "A", "relative_intensity": 0, "raman_active": true, "kinetic_energy": "Y 64%, Lu 28%"}, {"frequency_cm-1": 123, "symmetry": "A", "relative_intensity": 0, "raman_active": true, "kinetic_energy": "Y 74%, Lu 18%"}, {"frequency_cm-1": 131, "symmetry": "A", "relative_intensity": 0, "raman_active": true, "kinetic_energy": "Lu 78%, Y 19%"}, {"frequency_cm-1": 131, "symmetry": "A", "relative_intensity": 0, "raman_active": true, "kinetic_energy": "Lu 78%, Y 18%"}, {"frequency_cm-1": 138, "symmetry": "A", "relative_intensity": 0, "raman_active": true, "kinetic_energy": "Lu 71%, Y 26%"}, {"frequency_cm-1": 142, "symmetry": "A", "relative_intensity": 0, "raman_active": true, "kinetic_energy": "Y 52%, Lu 43%"}, {"frequency_cm-1": 143, "symmetry": "A", "relative_intensity": 0, "raman_active": true, "kinetic_energy": "Lu 55%, Y 41%"}, {"frequency_cm-1": 146, "symmetry": "A", "relative_intensity": 0, "raman_active": true, "kinetic_energy": "Lu 57%, Y 39%"}, {"frequency_cm-1": 146, "symmetry": "A", "relative_intensity": 0, "raman_active": true, "kinetic_energy": "Y 49%, Lu 48%"}, {"frequency_cm-1": 149, "symmetry": "A", "relative_intensity": 0, "raman_active": true, "kinetic_energy": "Y 74%, Lu 21%"}, {"frequency_cm-1": 153, "symmetry": "A", "relative_intensity": 0, "raman_active": true, "kinetic_energy": "Y 73%, Lu 20%"}, {"frequency_cm-1": 157, "symmetry": "A", "relative_intensity": 0, "raman_active": true, "kinetic_energy": "Y 64%, Lu 31%"}, {"frequency_cm-1": 162, "symmetry": "A", "relative_intensity": 0, "raman_active": true, "kinetic_energy": "Y 70%, Lu 25%"}, {"frequency_cm-1": 164, "symmetry": "A", "relative_intensity": 0, "raman_active": true, "kinetic_energy": "Y 60%, Lu 34%"}, {"frequency_cm-1": 166, "symmetry": "A", "relative_intensity": 0, "raman_active": true, "kinetic_energy": "Y 71%, Lu 21%"}, {"frequency_cm-1": 171, "symmetry": "A", "relative_intensity": 0, "raman_active": true, "kinetic_energy": "Y 71%, Lu 22%"}, {"frequency_cm-1": 172, "symmetry": "A", "relative_intensity": 0, "raman_active": true, "kinetic_energy": "Y 69%, Lu 23%"}, {"frequency_cm-1": 176, "symmetry": "A", "relative_intensity": 0, "raman_active": true, "kinetic_energy": "Y 76%, Lu 17%"}, {"frequency_cm-1": 179, "symmetry": "A", "relative_intensity": 0, "raman_active": true, "kinetic_energy": "Y 70%, Lu 22%"}, {"frequency_cm-1": 185, "symmetry": "A", "relative_intensity": 0, "raman_active": true, "kinetic_energy": "Y 84%"}, {"frequency_cm-1": 198, "symmetry": "A", "relative_intensity": 0, "raman_active": true, "kinetic_energy": "Y 67%, Lu 27%"}, {"frequency_cm-1": 202, "symmetry": "A", "relative_intensity": 0, "raman_active": true, "kinetic_energy": "Y 63%, Lu 29%"}, {"frequency_cm-1": 209, "symmetry": "A", "relative_intensity": 0, "raman_active": true, "kinetic_energy": "Y 69%, Lu 22%"}, {"frequency_cm-1": 209, "symmetry": "A", "relative_intensity": 0, "raman_active": true, "kinetic_energy": "Y 69%, Lu 22%"}, {"frequency_cm-1": 215, "symmetry": "A", "relative_intensity": 0, "raman_active": true, "kinetic_energy": "Y 74%, Lu 17%"}, {"frequency_cm-1": 222, "symmetry": "A", "relative_intensity": 0, "raman_active": true, "kinetic_energy": "Y 79%"}, {"frequency_cm-1": 224, "symmetry": "A", "relative_intensity": 2, "raman_active": true, "kinetic_energy": "Y 76%"}, {"frequency_cm-1": 227, "symmetry": "A", "relative_intensity": 0, "raman_active": true, "kinetic_energy": "Y 78%"}, {"frequency_cm-1": 230, "symmetry": "A", "relative_intensity": 0, "raman_active": true, "kinetic_energy": "Y 83%"}, {"frequency_cm-1": 236, "symmetry": "A", "relative_intensity": 1, "raman_active": true, "kinetic_energy": "Y 83%"}, {"frequency_cm-1": 236, "symmetry": "A", "relative_intensity": 5, "raman_active": true, "kinetic_energy": "Y 80%, O 18%"}, {"frequency_cm-1": 240, "symmetry": "A", "relative_intensity": 2, "raman_active": true, "kinetic_energy": "Y 86%"}, {"frequency_cm-1": 272, "symmetry": "A", "relative_intensity": 24, "raman_active": true, "kinetic_energy": "Y 59%, O 27%"}, {"frequency_cm-1": 275, "symmetry": "A", "relative_intensity": 14, "raman_active": true, "kinetic_energy": "Y 66%, O 21%"}, {"frequency_cm-1": 277, "symmetry": "A", "relative_intensity": 5, "raman_active": true, "kinetic_energy": "Y 76%"}, {"frequency_cm-1": 284, "symmetry": "A", "relative_intensity": 79, "raman_active": true, "kinetic_energy": "O 68%, Y 27%", "motion": "stretches Lu–O and Y–O"}, {"frequency_cm-1": 287, "symmetry": "A", "relative_intensity": 100, "raman_active": true, "kinetic_energy": "O 78%, Y 20%", "motion": "stretches Y–O and Lu–O"}, {"frequency_cm-1": 294, "symmetry": "A", "relative_intensity": 85, "raman_active": true, "kinetic_energy": "O 67%, Y 31%", "motion": "stretches Y–O"}, {"frequency_cm-1": 310, "symmetry": "A", "relative_intensity": 2, "raman_active": true, "kinetic_energy": "O 92%", "motion": "stretches Lu–O and Y–O"}, {"frequency_cm-1": 311, "symmetry": "A", "relative_intensity": 0, "raman_active": true, "kinetic_energy": "O 94%"}, {"frequency_cm-1": 312, "symmetry": "A", "relative_intensity": 3, "raman_active": true, "kinetic_energy": "O 93%", "motion": "stretches Y–O"}, {"frequency_cm-1": 313, "symmetry": "A", "relative_intensity": 3, "raman_active": true, "kinetic_energy": "O 93%", "motion": "stretches Y–O and Lu–O"}, {"frequency_cm-1": 316, "symmetry": "A", "relative_intensity": 0, "raman_active": true, "kinetic_energy": "O 91%", "motion": "stretches Y–O and Lu–O"}, {"frequency_cm-1": 317, "symmetry": "A", "relative_intensity": 0, "raman_active": true, "kinetic_energy": "O 90%", "motion": "stretches Y–O and Lu–O"}, {"frequency_cm-1": 320, "symmetry": "A", "relative_intensity": 7, "raman_active": true, "kinetic_energy": "O 89%", "motion": "stretches Y–O and Lu–O"}, {"frequency_cm-1": 321, "symmetry": "A", "relative_intensity": 6, "raman_active": true, "kinetic_energy": "O 87%", "motion": "stretches Y–O"}, {"frequency_cm-1": 323, "symmetry": "A", "relative_intensity": 3, "raman_active": true, "kinetic_energy": "O 89%", "motion": "stretches Y–O"}, {"frequency_cm-1": 326, "symmetry": "A", "relative_intensity": 6, "raman_active": true, "kinetic_energy": "O 93%", "motion": "stretches Y–O"}, {"frequency_cm-1": 327, "symmetry": "A", "relative_intensity": 7, "raman_active": true, "kinetic_energy": "O 96%"}, {"frequency_cm-1": 328, "symmetry": "A", "relative_intensity": 29, "raman_active": true, "kinetic_energy": "O 92%", "motion": "stretches Y–O and Lu–O"}, {"frequency_cm-1": 330, "symmetry": "A", "relative_intensity": 34, "raman_active": true, "kinetic_energy": "O 92%", "motion": "stretches Y–O"}, {"frequency_cm-1": 332, "symmetry": "A", "relative_intensity": 3, "raman_active": true, "kinetic_energy": "O 97%", "motion": "stretches Y–O"}, {"frequency_cm-1": 333, "symmetry": "A", "relative_intensity": 41, "raman_active": true, "kinetic_energy": "O 91%", "motion": "stretches Y–O"}, {"frequency_cm-1": 350, "symmetry": "A", "relative_intensity": 2, "raman_active": true, "kinetic_energy": "O 97%"}, {"frequency_cm-1": 350, "symmetry": "A", "relative_intensity": 0, "raman_active": true, "kinetic_energy": "O 96%", "motion": "stretches Y–O and Lu–O"}, {"frequency_cm-1": 352, "symmetry": "A", "relative_intensity": 0, "raman_active": true, "kinetic_energy": "O 97%", "motion": "stretches Y–O and Lu–O"}, {"frequency_cm-1": 353, "symmetry": "A", "relative_intensity": 0, "raman_active": true, "kinetic_energy": "O 96%", "motion": "stretches Y–O"}, {"frequency_cm-1": 354, "symmetry": "A", "relative_intensity": 2, "raman_active": true, "kinetic_energy": "O 97%", "motion": "stretches Y–O"}, {"frequency_cm-1": 354, "symmetry": "A", "relative_intensity": 0, "raman_active": true, "kinetic_energy": "O 97%", "motion": "stretches Y–O and Lu–O"}, {"frequency_cm-1": 357, "symmetry": "A", "relative_intensity": 1, "raman_active": true, "kinetic_energy": "O 96%", "motion": "stretches Y–O and Lu–O"}, {"frequency_cm-1": 361, "symmetry": "A", "relative_intensity": 3, "raman_active": true, "kinetic_energy": "O 96%", "motion": "stretches Y–O"}, {"frequency_cm-1": 363, "symmetry": "A", "relative_intensity": 0, "raman_active": true, "kinetic_energy": "O 95%"}, {"frequency_cm-1": 366, "symmetry": "A", "relative_intensity": 85, "raman_active": true, "kinetic_energy": "O 90%", "motion": "stretches Y–O"}, {"frequency_cm-1": 369, "symmetry": "A", "relative_intensity": 91, "raman_active": true, "kinetic_energy": "O 90%", "motion": "stretches Y–O"}, {"frequency_cm-1": 370, "symmetry": "A", "relative_intensity": 91, "raman_active": true, "kinetic_energy": "O 90%", "motion": "stretches Y–O"}, {"frequency_cm-1": 379, "symmetry": "A", "relative_intensity": 3, "raman_active": true, "kinetic_energy": "O 94%", "motion": "stretches Y–O and Lu–O"}, {"frequency_cm-1": 383, "symmetry": "A", "relative_intensity": 2, "raman_active": true, "kinetic_energy": "O 94%", "motion": "stretches Y–O"}, {"frequency_cm-1": 383, "symmetry": "A", "relative_intensity": 0, "raman_active": true, "kinetic_energy": "O 95%", "motion": "stretches Y–O"}, {"frequency_cm-1": 386, "symmetry": "A", "relative_intensity": 0, "raman_active": true, "kinetic_energy": "O 94%", "motion": "stretches Y–O"}, {"frequency_cm-1": 388, "symmetry": "A", "relative_intensity": 0, "raman_active": true, "kinetic_energy": "O 94%", "motion": "stretches Y–O"}, {"frequency_cm-1": 396, "symmetry": "A", "relative_intensity": 0, "raman_active": true, "kinetic_energy": "O 93%", "motion": "stretches Y–O"}, {"frequency_cm-1": 401, "symmetry": "A", "relative_intensity": 0, "raman_active": true, "kinetic_energy": "O 93%", "motion": "stretches Y–O"}, {"frequency_cm-1": 402, "symmetry": "A", "relative_intensity": 0, "raman_active": true, "kinetic_energy": "O 95%", "motion": "stretches Y–O"}, {"frequency_cm-1": 403, "symmetry": "A", "relative_intensity": 0, "raman_active": true, "kinetic_energy": "O 96%", "motion": "stretches Y–O and Lu–O"}, {"frequency_cm-1": 404, "symmetry": "A", "relative_intensity": 1, "raman_active": true, "kinetic_energy": "O 95%", "motion": "stretches Y–O and Lu–O"}, {"frequency_cm-1": 414, "symmetry": "A", "relative_intensity": 3, "raman_active": true, "kinetic_energy": "O 98%", "motion": "stretches Lu–O and Y–O"}, {"frequency_cm-1": 416, "symmetry": "A", "relative_intensity": 3, "raman_active": true, "kinetic_energy": "O 99%", "motion": "stretches Y–O"}, {"frequency_cm-1": 417, "symmetry": "A", "relative_intensity": 2, "raman_active": true, "kinetic_energy": "O 99%"}, {"frequency_cm-1": 431, "symmetry": "A", "relative_intensity": 0, "raman_active": true, "kinetic_energy": "O 97%", "motion": "stretches Y–O and Lu–O"}, {"frequency_cm-1": 439, "symmetry": "A", "relative_intensity": 0, "raman_active": true, "kinetic_energy": "O 97%", "motion": "stretches Y–O"}, {"frequency_cm-1": 440, "symmetry": "A", "relative_intensity": 0, "raman_active": true, "kinetic_energy": "O 96%", "motion": "stretches Y–O and Lu–O"}, {"frequency_cm-1": 441, "symmetry": "A", "relative_intensity": 0, "raman_active": true, "kinetic_energy": "O 97%", "motion": "stretches Y–O and Lu–O"}, {"frequency_cm-1": 447, "symmetry": "A", "relative_intensity": 0, "raman_active": true, "kinetic_energy": "O 95%", "motion": "stretches Y–O and Lu–O"}, {"frequency_cm-1": 461, "symmetry": "A", "relative_intensity": 2, "raman_active": true, "kinetic_energy": "O 98%", "motion": "stretches Y–O"}, {"frequency_cm-1": 465, "symmetry": "A", "relative_intensity": 2, "raman_active": true, "kinetic_energy": "O 98%", "motion": "stretches Y–O"}, {"frequency_cm-1": 465, "symmetry": "A", "relative_intensity": 2, "raman_active": true, "kinetic_energy": "O 98%", "motion": "stretches Y–O"}, {"frequency_cm-1": 473, "symmetry": "A", "relative_intensity": 0, "raman_active": true, "kinetic_energy": "O 99%", "motion": "stretches Y–O and Lu–O"}, {"frequency_cm-1": 474, "symmetry": "A", "relative_intensity": 0, "raman_active": true, "kinetic_energy": "O 99%", "motion": "stretches Y–O and Lu–O"}, {"frequency_cm-1": 476, "symmetry": "A", "relative_intensity": 0, "raman_active": true, "kinetic_energy": "O 99%", "motion": "stretches Y–O and Lu–O"}, {"frequency_cm-1": 491, "symmetry": "A", "relative_intensity": 0, "raman_active": true, "kinetic_energy": "O 99%", "motion": "stretches Y–O and Lu–O"}, {"frequency_cm-1": 493, "symmetry": "A", "relative_intensity": 0, "raman_active": true, "kinetic_energy": "O 99%", "motion": "stretches Y–O and Lu–O"}, {"frequency_cm-1": 496, "symmetry": "A", "relative_intensity": 0, "raman_active": true, "kinetic_energy": "O 99%", "motion": "stretches Lu–O and Y–O"}, {"frequency_cm-1": 517, "symmetry": "A", "relative_intensity": 0, "raman_active": true, "kinetic_energy": "O 96%", "motion": "stretches Y–O and Lu–O"}, {"frequency_cm-1": 531, "symmetry": "A", "relative_intensity": 0, "raman_active": true, "kinetic_energy": "O 97%", "motion": "stretches Y–O"}, {"frequency_cm-1": 534, "symmetry": "A", "relative_intensity": 0, "raman_active": true, "kinetic_energy": "O 96%", "motion": "stretches Y–O"}, {"frequency_cm-1": 537, "symmetry": "A", "relative_intensity": 0, "raman_active": true, "kinetic_energy": "O 96%", "motion": "stretches Y–O"}, {"frequency_cm-1": 562, "symmetry": "A", "relative_intensity": 9, "raman_active": true, "kinetic_energy": "O 96%", "motion": "stretches Y–O and Lu–O"}, {"frequency_cm-1": 564, "symmetry": "A", "relative_intensity": 11, "raman_active": true, "kinetic_energy": "O 95%", "motion": "stretches Y–O"}, {"frequency_cm-1": 565, "symmetry": "A", "relative_intensity": 9, "raman_active": true, "kinetic_energy": "O 94%", "motion": "stretches Lu–O and Y–O"}, {"frequency_cm-1": 571, "symmetry": "A", "relative_intensity": 0, "raman_active": true, "kinetic_energy": "O 100%", "motion": "stretches Y–O"}, {"frequency_cm-1": 578, "symmetry": "A", "relative_intensity": 0, "raman_active": true, "kinetic_energy": "O 100%", "motion": "stretches Lu–O and Y–O"}, {"frequency_cm-1": 580, "symmetry": "A", "relative_intensity": 0, "raman_active": true, "kinetic_energy": "O 100%", "motion": "stretches Y–O and Lu–O"}, {"frequency_cm-1": 592, "symmetry": "A", "relative_intensity": 0, "raman_active": true, "kinetic_energy": "O 96%", "motion": "stretches Lu–O and Y–O"}, {"frequency_cm-1": 594, "symmetry": "A", "relative_intensity": 0, "raman_active": true, "kinetic_energy": "O 96%", "motion": "stretches Y–O and Lu–O"}, {"frequency_cm-1": 597, "symmetry": "A", "relative_intensity": 0, "raman_active": true, "kinetic_energy": "O 97%", "motion": "stretches Y–O and Lu–O"}, {"frequency_cm-1": 600, "symmetry": "A", "relative_intensity": 0, "raman_active": true, "kinetic_energy": "O 97%", "motion": "stretches Y–O and Lu–O"}, {"frequency_cm-1": 601, "symmetry": "A", "relative_intensity": 0, "raman_active": true, "kinetic_energy": "O 97%", "motion": "stretches Y–O"}]}, "ground_state": {"method": "r²SCAN", "program": "dft", "energy_above_hull_meV_per_atom": 2, "magnetic_order": "none"}, "notes_on_the_results": {"notes": ["The second strongest line, at 369 cm⁻¹, is 91% as strong as the strongest, so a small error could make them change places.", "The Born charges, as means over directions and each element's atoms, are 3.52 for Lu, 3.71 for Y and −2.42 for O. A line's dipole needn't follow from the mean Born charges, since their principal values run from 2.89 to 4.28 for Y."]}, "run_times": {"this_property": ["r²SCAN DFPT Γ-point phonons, permittivity and Born charges with their ground state (40 atoms, 3×3×3 k-mesh, further k-points of its own for the field's response): 16 min on 16 vCPUs (Intel Xeon)."]}}